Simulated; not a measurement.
{"property": "how strain changes a point defect's energies", "host": "wurtzite GaN", "formula": "GaN", "defect": "Sc on a site of Ga paired with an interstitial Be", "symbol": "Sc_Ga–Be_i", "method": "Plane-wave PAW DFT, in a supercell of 156 sites with one k-point away from Γ, Gaussian smearing of 0.01 eV and no symmetry, at 0 K and without vibrations, dispersion or spin–orbit coupling. Each charge starts from its own lowest site, structure and spin, which a search of many sites, rebonded shapes and random moves had found in r²SCAN and HSE06, without strain and with an older build. HSE06 relaxed the atoms to 0.005 eV/Å without strain, and to 0.01 at each strain of the series. DD-r²SCAN and r²SCAN each moved the atoms again, without strain. Each method has its own lattice and elastic constants, and its cutoff's middle is 510 eV in HSE06, 570 eV in DD-r²SCAN and 570 eV in r²SCAN. DD-r²SCAN is a dielectric-dependent global hybrid on r²SCAN, whose 18.4% of exact exchange is the inverse of r²SCAN's optical permittivity. G₀W₀ gives only the slope of the host's gap, on r²SCAN's orbitals and lattice and among 6×6×2 k-points, and warned that its gap or screening isn't converged. Each relaxed cell was searched for lower electronic states. A strained one starts from the unstrained structure and magnetic order, so another form may come lower under strain. Dipoles come from the stress less the perfect supercell's, averaged over the defect's own symmetry. Charged formation energies have Kumagai and Oba's correction, with r²SCAN's static permittivity and its slope in the strain. Their dipoles take the band edge's own slope, in place of the program's estimated offset.", "known_error": "Against measurements, and as a share of their mean size, HSE06 missed the volumes of 12 dopants in Si, Ge, GaAs and diamond by 20% on average, the pressure shifts of 16 levels in Si, Ge, GaAs and InP by 19%, and the traceless dipoles of 6 defects in Si and diamond by 26%, with every clear sign right. Most of those levels' shifts are largely the band's own. No other host was checked, and so no oxide or nitride.", "definitions": "Strain and stress are positive in tension. The conventional cell's a lies along x and its b in the plane of x and y, and tensors are listed as xx, yy, zz, yz, xz and xy. The elastic dipole is minus the formation energy's slope in the strain, with the atoms' chemical potentials fixed. The relaxation volume is that energy's slope in the pressure, where 1 Å³ is 6.24 meV/GPa. It's the crystal's change of volume at a fixed number of sites. An atom's listed neighbours are only its nearest, and may leave out bonds that are over about a tenth longer. A charged defect's values depend on where its electrons go, and have the Fermi level tied to the valence band's top unless they name the conduction band. Where a strain splits either edge, dipoles and slopes take its mean, while the series takes the highest valence state and the lowest conduction one. Under biaxial strain the crystal is a film on the named plane with a free face, and under uniaxial stress a bar along the named direction with free sides, both by linear elasticity. Slopes are for the printed orientation under each equivalent plane or direction. The series takes at each sign the one that lowers the energy most, as if the defect could turn. The values hold only for the printed form and its copies under the host's symmetry. Any form on an unlike site or along an unlike bond (basal instead of along c, or the reverse) wasn't strained, though it can lie close in energy and have slopes of the other sign.", "notes": [], "host_crystal": {"space_group": "P6_3mc", "a_b_c_Å": {"HSE06": [3.185, 3.185, 5.178], "DD-r²SCAN": [3.171, 3.171, 5.157], "r²SCAN": [3.184, 3.184, 5.184]}, "volume_per_atom_Å3": {"HSE06": 11.37, "DD-r²SCAN": 11.23, "r²SCAN": 11.38}, "bulk_modulus_GPa": {"HSE06": 199, "DD-r²SCAN": 209, "r²SCAN": 196}, "elastic_constants_in_HSE06_GPa": {"C11": 368, "C12": 134, "C13": 96, "C33": 402, "C44": 101, "C66": 117}, "band_gap_eV": {"HSE06": 3.22, "DD-r²SCAN": 3.81, "r²SCAN": 2.37}, "gap_under_pressure_meV_per_GPa": {"HSE06": 38.6, "DD-r²SCAN": 37.6, "r²SCAN": 35.7, "G₀W₀": 46.2}, "dipole_to_add_per_unit_charge_for_the_conduction_band_in_HSE06_eV": [5.9, 5.9, 11.2, 0.0, 0.0, 0.0]}, "states": [{"charge": 2, "net_spin_μB": 0, "structure_in_HSE06": {"point_group_within_0.1_Å": "m", "in_words": "One Sc has 4 N at 2.04 to 2.16 Å, and lies on a site of Ga, which in the perfect crystal has 4 neighbours at a mean 1.95 Å. One Be lies between the sites, with 3 N at 1.63 to 1.67 Å and 3 Ga at 2.24 to 2.28 Å. The host's other largest moves are N by 0.31 Å.", "nearest_atoms_Å": ["Be 1.60 0.92 -0.41", "Sc -1.60 -0.92 0.41", "N 0.20 0.11 -0.20", "N 3.02 0.07 -0.16", "N 1.56 2.58 -0.16", "N -1.65 -2.88 -0.17", "N -3.32 0.02 -0.17", "N -1.64 -0.95 2.47", "Ga 3.31 1.91 0.64", "Ga -0.18 1.92 0.61", "Ga 1.58 -1.12 0.61"]}, "Bader_charges_and_volumes_in_HSE06": "Sc +1.97 e and 9.4 Å³; Be +1.69 e and 1.6 Å³; the perfect host's Ga +1.69 e and 9.1 Å³; the perfect host's N -1.69 e and 13.7 Å³", "elastic_dipole_eV": {"HSE06": [17.2, 15.7, 12.5, -0.3, -0.4, 1.3], "DD-r²SCAN": [18.4, 16.8, 13.1, -0.3, -0.5, 1.4], "r²SCAN": [18.1, 16.6, 12.9, -0.3, -0.5, 1.3]}, "relaxation_volume_Å3": {"HSE06": 12.2, "DD-r²SCAN": 12.3, "r²SCAN": 12.9}, "relaxation_volume_with_the_Fermi_level_at_the_conduction_band_Å3": {"HSE06": 24.6, "DD-r²SCAN": 24.4, "r²SCAN": 24.4}, "slopes_of_the_formation_energy": {"meV_per_%_of_biaxial_strain": {"(0 0 1)": {"HSE06": -269, "DD-r²SCAN": -288, "r²SCAN": -286}}, "meV_per_%_of_strain_under_uniaxial_stress": {"[1 0 0], [1 1 0]": {"HSE06": -101, "DD-r²SCAN": -108, "r²SCAN": -107}, "[0 1 0]": {"HSE06": -72, "DD-r²SCAN": -75, "r²SCAN": -76}}}}], "agreement_of_the_methods": "Each of the defect's volumes and slopes has 3 methods. Of the 5 that aren't close to zero, they agree on every sign, and their range is a median 6% of the largest size.", "series_in_HSE06": {"hydrostatic_pressure": {"volume_change_%": [-1.5, 0.0, 1.5], "pressure_GPa": [3.09, 0.0, -2.88], "band_gap_eV": [3.341, 3.225, 3.11], "charge_+2": {"change_in_formation_energy_meV": [228, 0, -222], "the_same_at_the_conduction_band_meV": [460, 0, -452], "mean_distance_from_Sc_to_its_4_nearest_N_Å": [2.068, 2.078, 2.088], "mean_distance_from_Be_to_its_3_nearest_N_Å": [1.653, 1.658, 1.663]}}, "biaxial_strain_on_(0 0 1)": {"strain_%": [-2.0, -1.0, 0.0, 1.0, 2.0], "stress_GPa": [-9.77, -4.71, 0.0, 4.37, 8.4], "volume_change_per_unit_strain": 1.52, "band_gap_eV": [3.321, 3.282, 3.225, 3.094, 2.944], "rise_of_the_valence_top_beyond_its_mean_slope_meV": [15, 4, 0, 62, 137], "charge_+2": {"change_in_formation_energy_meV": [553, 273, 0, -147, -274], "the_same_at_the_conduction_band_meV": [745, 387, 0, -409, -836], "mean_distance_from_Sc_to_its_4_nearest_N_Å": [2.054, 2.065, 2.078, 2.09, 2.103], "mean_distance_from_Be_to_its_3_nearest_N_Å": [1.641, 1.65, 1.658, 1.667, 1.675]}}, "uniaxial_stress_along_[1 0 0]_unless_another_is_named": {"strain_%": [-1.0, 0.0, 1.0], "stress_GPa": [-3.15, 0.0, 3.02], "volume_change_per_unit_strain": 0.52, "band_gap_eV": [3.206, 3.225, 3.166], "rise_of_the_valence_top_beyond_its_mean_slope_meV": [39, 0, 36], "charge_+2": {"direction": ["[0 1 0]", null, "[1 0 0]"], "change_in_formation_energy_meV": [147, 0, -31], "the_same_at_the_conduction_band_meV": [109, 0, -149], "mean_distance_from_Sc_to_its_4_nearest_N_Å": [2.075, 2.078, 2.083], "mean_distance_from_Be_to_its_3_nearest_N_Å": [1.654, 1.658, 1.661]}}}, "run_times": ["HSE06 relaxation and search for lower states of the perfect supercell, in the DFT code (156 atoms): 30 s on one H200.", "HSE06 relaxation and search for lower states, in the DFT code (157 atoms): 31 s on one H100.", "HSE06 relaxations and searches for lower states under strain of the perfect supercell, in the DFT code, 4 runs (156 atoms): 46 to 88 s each on one H200.", "HSE06 relaxations and searches for lower states under strain, in the DFT code (157 atoms): 181 s on one H100.", "DD-r²SCAN relaxation and search for lower states of the perfect supercell, in the DFT code (156 atoms): 40 s on one H200.", "DD-r²SCAN relaxation and search for lower states, in the DFT code (157 atoms): 40 s on one H100.", "r²SCAN relaxation and search for lower states of the perfect supercell, in the DFT code (156 atoms): 181 s on 8 vCPUs (AMD EPYC).", "r²SCAN relaxation and search for lower states, in the DFT code (157 atoms): 299 s on 8 vCPUs (AMD EPYC 9755)."]}